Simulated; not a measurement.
{"title": "Ge (adatom) + In (top layer) → Ge (top layer) + In (adatom), on InN(11-20)", "sort": "incorporation of an adatom", "process": "epitaxy on InN from the vapour, or its doping, pretreatment or contamination", "equation": "Ge (adatom) + In (top layer) → Ge (top layer) + In (adatom)", "surface": "InN(11-20): the unreconstructed a-plane. It is clean.", "series": [{"series": "incorporation of an adatom, as the dopant changes (its sublattice: cation sites; crystal: InN; face: (11-20); cover: none)", "what_changes": "the dopant", "here": "Ge"}, {"series": "incorporation of an adatom, as the crystal changes (dopant: Ge; its sublattice: cation sites; face: (11-20); cover: none)", "what_changes": "the crystal", "here": "InN"}, {"series": "incorporation of an adatom, as the face changes (dopant: Ge; its sublattice: cation sites; crystal: InN; cover: none)", "what_changes": "the face", "here": "(11-20)"}], "method": {"slab": "The slab has 5 atomic layers, and was built at the bulk's r²SCAN+rVV10 lattice constants. Its lowest layer is held, as is the underside's ending of H. The top's reconstruction and cover were chosen, and weren't tested against others. For this record DFT relaxed all but the 32 held atoms of the slab's 97 (In₄₀GeN₄₀H₁₆), in a periodic cell of 12.25 by 11.41 Å at 90° (1.40 nm²) that is 22.5 Å high.", "dft": "Plane-wave PAW DFT in our DFT code, with a cutoff of 510 eV (around which the plane waves fade out), a 2×2 mesh of k-points shifted from Γ by 0.5 and 0.5 of a step, Gaussian smearing of 0.02 eV and a dipole correction. Structures were converged on r²SCAN+rVV10's own forces, to 0.03 eV/Å unless a doubt says otherwise, by our optimiser, in which a learned potential only chooses the next point. Each energy is then a single point with a search for lower electronic states, magnetic ones included. The values in HSE06-D3(BJ), rev-vdW-DF2 and RPBE are such single points on r²SCAN+rVV10's structures, and not those methods' own minima or saddles. RPBE has no dispersion term, so can put a state that dispersion binds, as it does a large adsorbed molecule, far too high.", "search": "Where a state's sites or forms were searched, that was done with the potential PET-MAD (PET-MAD-S 1.6, learned from r²SCAN without spin), with D3(BJ) added. DFT relaxed the lowest few, and its lowest is given, passing over any that were seen to have split or swapped atoms. A lower form may exist."}, "known_errors": ["This sort of energy hasn't been checked against measurements.", "On our structures, mostly of non-metals, VASP's single points repeated 133 of r²SCAN+rVV10's barriers to 0.008 eV on average (1% of their mean size), and 159 reaction energies to 0.012 eV (1%). A finer k-mesh moved such values by under 0.01 eV on average (under 1%), and by 0.17 eV at most.", "Energies are electronic ones, extrapolated to no smearing, with no zero-point, thermal or entropy terms and no spin–orbit coupling. They hold for this slab and coverage, and the slab's size wasn't varied for this case."], "values": [{"quantity": "incorporation energy", "definition": "The change in energy as an adatom of Ge and one In atom of the top layer swap roles, which is negative where that is favoured. Each adatom is in the lowest place that was found near the site, other than those in which it enters the lattice, which can be lower. No path between the two was calculated.", "eV": {"r²SCAN+rVV10": -1.57, "HSE06-D3(BJ)": -1.66, "rev-vdW-DF2": -1.44, "RPBE": -1.44}, "agreement": "The slab's 3 methods with dispersion agree on the sign, and span 0.22 eV, or 14% of r²SCAN+rVV10's value. RPBE, without dispersion, has the same sign as r²SCAN+rVV10."}], "states": {"about": "All of these are r²SCAN+rVV10's, unless a key names another method. An atom's number is its place in the cell, and a bonded neighbour is any atom within about 1.3 times the sum of the covalent radii, which at a saddle can be a mere contact. A slab's gap and edges are those of the whole thin slab at its k-points, surface states and underside included, so they aren't the material's own. Those points omit Γ, so they can overstate even the slab's gap, and serve only to compare states. The dipole is the whole cell's, and is positive where its positive end is on top.", "each": [{"state": "Ge as an adatom", "formula": "In₄₀GeN₄₀H₁₆", "forms_relaxed_by_dft": 4, "bonded_neighbours_Å": {"Ge97": "N4 1.92, In10 2.80, In6 2.89", "In10": "N12 2.11, N7 2.14, N24 2.25, Ge97 2.80"}, "bader_charges_e": {"Ge97": 0.42, "In10": 1.27}, "gap_eV": {"r²SCAN+rVV10": 0.85, "HSE06-D3(BJ)": 1.31}, "band_edges_from_the_vacuum_eV": {"r²SCAN+rVV10": {"highest_filled": -4.86, "lowest_empty": -4.01}, "HSE06-D3(BJ)": {"highest_filled": -5.02, "lowest_empty": -3.71}}, "dipole_e_Å": 0.51, "positions_Å": "N4 7.26 2.27 14.56; In6 11.16 2.96 14.55; N7 5.14 5.12 14.54; In10 7.19 5.74 14.65; N12 7.23 7.85 14.57; N24 8.17 5.05 12.74; Ge97 8.47 3.40 15.53"}, {"state": "Ge in the top layer, and the In atom that it displaced as an adatom nearby", "formula": "In₄₀GeN₄₀H₁₆", "forms_relaxed_by_dft": 8, "bonded_neighbours_Å": {"In97": "N3 2.29, In9 2.86, In5 2.87, In21 3.19", "Ge10": "N7 1.76, N12 1.78, N24 1.84"}, "bader_charges_e": {"In97": 0.44, "Ge10": 1.83}, "gap_eV": {"r²SCAN+rVV10": 0.69, "HSE06-D3(BJ)": 1.06}, "band_edges_from_the_vacuum_eV": {"r²SCAN+rVV10": {"highest_filled": -4.61, "lowest_empty": -3.92}, "HSE06-D3(BJ)": {"highest_filled": -4.68, "lowest_empty": -3.62}}, "dipole_e_Å": 0.49, "positions_Å": "N3 1.10 2.22 14.55; In5 5.11 2.95 14.68; N7 5.37 5.08 14.27; In9 1.03 5.79 14.72; Ge10 6.91 5.87 13.97; N12 7.12 7.61 14.31; In21 2.11 2.88 12.66; N24 8.13 5.11 12.81; In97 2.51 3.56 15.75"}]}, "run_times": ["relaxations with the learned potential PET-MAD and D3(BJ), 2 runs (97 atoms): 88 to 154 s each on 8 vCPUs (Intel Xeon).", "r²SCAN+rVV10 relaxation in our DFT code, with the learned potential PET-MAD choosing the steps, 13 runs (97 atoms): 62 to 629 s each on 16 vCPUs (AMD EPYC, Intel Xeon).", "r²SCAN+rVV10 single point in our DFT code, with a search for lower electronic states, 13 runs (97 atoms): 132 to 395 s each on 16 vCPUs (AMD EPYC, Intel Xeon).", "rev-vdW-DF2 single point in our DFT code, with a search for lower electronic states, 2 runs (97 atoms): 197 to 373 s each on 16 vCPUs (Intel Xeon).", "RPBE single point in our DFT code, with a search for lower electronic states, 2 runs (97 atoms): 86 s each on 16 vCPUs (AMD EPYC).", "HSE06-D3(BJ) single point in our DFT code, with a search for lower electronic states, 2 runs (97 atoms): 433 to 1,999 s each on 16 vCPUs (AMD EPYC, Intel Xeon)."]}